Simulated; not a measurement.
{"formula": "InZr2(PO4)3", "space_group": "R-3c", "property": "band gap", "method": {"name": "HSE06, without phonons or spin–orbit coupling, but for the values that name the coupling", "program": "dft"}, "notes": ["Coordinates of k are in the reciprocal axes of the conventional cell."], "values": {"band_gap_eV": 5.15, "gap_type": "direct", "valence_top_at": "zone-boundary point k = (0, 0.5, 1)", "conduction_bottom_at": "zone-boundary point k = (0, 0.5, 1)", "least_direct_gap_eV": 5.15, "band_gap_with_spin_orbit_eV": 5.15}, "structure": {"cell": {"a": 8.738, "c": 24.357}, "sites": [["In", "6b", 0, 0, 0], ["Zr", "12c", 0, 0, 0.1506], ["P", "18e", 0.2858, 0, 0.25], ["O", "36f", 0.0261, 0.2005, 0.9019], ["O", "36f", 0.0491, 0.2122, 0.2002]], "relaxed_in": "r²SCAN", "starting_structure": "a guess, made by putting other elements into another crystal's structure, and relaxing or resizing it with learned potentials"}, "ground_state": {"method": "r²SCAN", "program": "dft", "energy_above_hull_meV_per_atom": 0, "band_gap_eV": 4.37, "magnetic_order": "none"}, "notes_on_the_results": {"notes": ["The conduction bands are as low at a point near k = (0.23, 0, 0.6), to within 0.01 eV.", "Spin–orbit coupling doesn't change the gap in r²SCAN on this structure, and so is taken not to change HSE06's."], "on_the_method": {"known_error": "In our tests on crystals other than halides to which it gave 4 to 6 eV, HSE06 missed 14 measured band gaps by 0.4 eV on average, nearly always too narrow, and 28 edges of absorption by as much, either way."}}, "run_times": {"this_property": ["HSE06 single point with band energies (36 atoms, 16 k-points, bands at 3 k-points): 45 s on 16 vCPUs (AMD EPYC).", "r²SCAN+SOC single point with band energies (36 atoms, 25 k-points, with a search for the band edges over many further k-points): 25 s on 16 vCPUs (AMD EPYC).", "Together these used 19 vCPU-minutes.", "Of these, the runs added for a study of the band edges with spin–orbit coupling (methods run: r²SCAN+SOC) used 6.7 vCPU-minutes.", "A calculation may also rest on runs that weren't added for it."]}}